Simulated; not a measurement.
{"material": "F-43m ZnS(110) on Cmc2₁ Si₂N₂O(110)", "family": "junctions of semiconductors and insulators", "design": {"substrate": "Si2N2O", "film": "ZnS", "fit": 1}, "method": "One abrupt interface between two stoichiometric slabs in vacuum, at 0 K, with the film strained to the substrate. Indices are on the axes of each space group's standard setting. Each crystal was relaxed beforehand in r²SCAN+rVV10 in VASP. The learned potential PET-MAD ranked its faces and endings, and with D3 chose the arrangement, and but for magnetic metals and some other magnets set the film's thinning and inner displacements and each slab's far face, which DFT holds as they are. r²SCAN+rVV10 in our DFT code (PAW, 480 eV, dipole correction) relaxed up to 6 Å on each side of the interface, and the same atoms of each slab alone, for up to three pairs of endings. The values are those of the pair with the highest work of separation less the cost of its two cuts, which is the potential's less what the bare slabs gain in DFT. Band edges are those of the unstrained bulk crystals in HSE06, plus any spin–orbit shift from r²SCAN in VASP, lined up by the atoms' potentials in each slab's middle, and followed to the interface along any field there.", "check_against_measurements": {"summary": "The valence offsets were compared with published measurements on 103 pairs, whatever face was measured, and the conduction offsets on 40, many of them derived from measured gaps. They were 0.91 and 0.93 eV off (root mean square). Half of the valence offsets were within 0.38 eV, but 19 missed by over 1 eV, and the worst by 3.9 eV. Sorted afterwards, those with a face that is said to be made neutral by a partly filled plane, or with a warning of a field, did no better than predicting no change, and those with a gap of over 6 eV were about 1.2 eV off. The work and the dipole are unchecked. About a fifth of the library was added after this comparison: most of its magnets, ordered alloys and semimetals, every crystal of over 24 atoms, and those with Pr, Nd or a noble gas.", "properties": {"valence offset": {"bar": "missed, with a mean error in a change of 0.92 eV, against a bar of 0.35 and 1.76 for predicting no change", "least_change_taken_as_resolved": "0.95 eV"}, "conduction offset": {"bar": "missed, with a mean error in a change of 0.70 eV, against a bar of 0.35 and 1.42 for predicting no change", "least_change_taken_as_resolved": "0.95 eV"}}}, "known_limit": "Our DFT code often warns that a k-mesh, which is shifted off Γ, lacks the crystal's symmetry. For 107 bulk crystals with that warning, the HSE06 gaps were within 0.1 eV of VASP's. Its effect on the slabs is untested.", "warnings": ["Nothing tests how far the two crystals would react in time, or whether this interface could be grown. Other faces, endings or oxygen contents can give very different values."], "substrate": {"formula": "Si2N2O", "space_group": "Cmc2_1", "lattice_lengths_A": [8.874, 5.489, 4.849], "face": "(110)", "cells_in_the_ending": 1, "outer_planes_before_relaxing": "SiN, O at 0.6 Å, N at 1.2 Å, Si₂ at 1.6 Å", "on_the_relaxed_bare_face": "each element's outermost atom lies at a depth of 0.0 Å for N, 0.4 Å for Si and 0.5 Å for O", "hse06_gap_eV": 6.65, "r2scan_rvv10_gap_without_spin_orbit_coupling_eV": 5.54, "spin_orbit_coupling_included": false, "bare_ionisation_energy_eV": 7.83, "bare_electron_affinity_eV": 1.18}, "film": {"formula": "ZnS", "space_group": "F-43m", "lattice_lengths_A": [5.37, 5.37, 5.37], "face": "(110)", "cells_in_the_ending": 1, "outer_planes_before_relaxing": "ZnS, ZnS at 1.9 Å", "on_the_relaxed_bare_face": "each element's outermost atom lies at a depth of 0.0 Å for S and 0.6 Å for Zn", "note": "The lattice lengths are the unstrained crystal's, and the bare levels the strained film's.", "hse06_gap_eV": 3.4, "r2scan_rvv10_gap_without_spin_orbit_coupling_eV": 2.7, "spin_orbit_coupling_included": true, "bare_ionisation_energy_eV": 6.78, "bare_electron_affinity_eV": 3.38}, "fit": "4 cells of ZnS(110) on 3 of Si₂N₂O(110), with [001] along [1-10], in 75.9 Å² and 200 atoms; the film is strained by −2.9% and −4.2% in the plane and +2.8% along its normal", "values": {"valence_offset_eV": 0.26, "conduction_offset_eV": -2.98, "work_of_separation_J_per_m2": 0.76, "shortest_distance_across_A": 1.95, "interface_dipole_eV": -0.78, "alignment": "straddling (type I), with the lower conduction edge in ZnS and the higher valence edge in ZnS"}, "standard_errors": {}, "definitions": {"valence_offset_eV": "The film's valence edge less the substrate's.", "conduction_offset_eV": "The film's conduction edge less the substrate's.", "work_of_separation_J_per_m2": "The energy to part the interface into two relaxed slabs, with the film still strained.", "shortest_distance_across_A": "The shortest distance between an atom of the substrate and one of the film.", "interface_dipole_eV": "How far joining raises the film's levels against the substrate's, from where a common vacuum level puts them."}, "search": ["the learned potential PET-MAD, with D3's dispersion, relaxed 32 placings, and has a work of separation of 0.79 J/m² for this one", "Si₂N₂O ends, before relaxing and in one cell of its face, in SiN, O at 0.6 Å, N at 1.2 Å, Si₂ at 1.6 Å", "ZnS ends, before relaxing and in one cell of its face, in ZnS, ZnS at 1.9 Å"], "other_endings": [], "bonding": "shortest distance across 1.95 Å (Zn–N, the film's atom first); contacts within 1.17 times their covalent radii and 0.7 Å of both atoms' shortest: Zn–N 4.0 per nm² at 1.95–2.01 Å, S–Si 4.0 per nm² at 2.21–2.38 Å, Zn–Si 1.3 per nm² at 2.71 Å", "structure": {"cell_A": [[0.0, 5.217, 0.0], [-14.547, 0.0, 0.0], [0.0, 0.0, 50.4]], "symbols": "N Si O N Si Si N O Si N N Si O N Si Si N O Si N N Si O N Si Si N O Si N N Si O N Si Si N O Si N N Si O N Si Si N O Si N N Si O N Si Si N O Si N N Si O N Si Si N O Si N N Si O N Si Si N O Si N N Si O N Si Si N O Si N N Si O N Si Si N O Si N N Si O N Si Si N O Si N N Si O N Si Si N O Si N Zn S Zn S Zn S Zn S Zn S Zn S Zn S Zn S Zn S Zn S Zn S Zn S Zn S Zn S Zn S Zn S Zn S Zn S Zn S Zn S Zn S Zn S Zn S Zn S Zn S Zn S Zn S Zn S Zn S Zn S Zn S Zn S Zn S Zn S Zn S Zn S Zn S Zn S Zn S Zn S", "substrate_atoms": 120, "positions_from_the_learned_potential_A": [[-8.97, 2.26, 6.75], [-7.47, 2.62, 7.17], [-6.88, 4.1, 7.28], [-6.52, 1.46, 7.91], [-4.82, 1.68, 8.15], [-7.27, 0.01, 8.43], [-8.95, 0.19, 8.72], [-9.48, 2.77, 9.39], [-4.85, 4.31, 9.84], [-6.53, 4.71, 9.9], [-8.95, 4.51, 11.38], [-7.28, 4.88, 11.44], [-7.02, 1.17, 11.97], [-6.52, 3.77, 12.53], [-4.85, 4.01, 12.85], [-7.27, 2.33, 13.08], [-8.95, 2.56, 13.4], [-9.44, 5.16, 13.96], [-4.85, 1.45, 14.5], [-6.52, 1.84, 14.56], [-8.95, 1.61, 16.04], [-7.27, 1.99, 16.1], [-7.02, 3.5, 16.64], [-6.52, 0.89, 17.2], [-4.85, 1.12, 17.52], [-7.27, 4.66, 17.75], [-8.95, 4.89, 18.07], [-9.44, 2.27, 18.63], [-4.85, 3.78, 19.15], [-6.52, 4.16, 19.21], [-8.94, 3.92, 20.7], [-7.28, 4.34, 20.74], [-6.99, 0.64, 21.21], [-6.51, 3.25, 21.81], [-4.84, 3.41, 22.12], [-7.21, 1.77, 22.36], [-8.87, 1.95, 22.68], [-9.42, 4.52, 23.26], [-4.9, 0.81, 23.7], [-6.47, 1.34, 23.8], [-4.12, 2.26, 6.75], [-2.62, 2.62, 7.17], [-2.03, 4.1, 7.28], [-1.67, 1.46, 7.91], [-14.52, 1.68, 8.15], [-2.42, 0.01, 8.43], [-4.1, 0.19, 8.72], [-4.63, 2.77, 9.39], [-0.0, 4.31, 9.84], [-1.68, 4.71, 9.9], [-4.1, 4.51, 11.38], [-2.43, 4.88, 11.44], [-2.17, 1.17, 11.97], [-1.68, 3.77, 12.53], [-0.0, 4.01, 12.85], [-2.43, 2.33, 13.08], [-4.1, 2.56, 13.4], [-4.59, 5.16, 13.96], [-0.0, 1.45, 14.5], [-1.68, 1.84, 14.56], [-4.1, 1.61, 16.04], [-2.43, 1.99, 16.1], [-2.17, 3.5, 16.64], [-1.68, 0.89, 17.2], [-0.0, 1.12, 17.52], [-2.43, 4.66, 17.75], [-4.1, 4.89, 18.07], [-4.59, 2.27, 18.63], [-14.53, 3.78, 19.18], [-1.66, 4.17, 19.21], [-4.08, 3.93, 20.68], [-2.41, 4.34, 20.74], [-2.16, 0.64, 21.25], [-1.66, 3.24, 21.83], [-0.0, 3.41, 22.24], [-2.45, 1.8, 22.36], [-4.12, 1.96, 22.67], [-4.52, 4.54, 23.24], [-0.23, 0.86, 23.83], [-1.79, 1.44, 23.84], [-13.82, 2.26, 6.75], [-12.32, 2.62, 7.17], [-11.73, 4.1, 7.28], [-11.37, 1.46, 7.91], [-9.67, 1.68, 8.15], [-12.12, 0.01, 8.43], [-13.8, 0.19, 8.72], [-14.33, 2.77, 9.39], [-9.7, 4.31, 9.84], [-11.38, 4.71, 9.9], [-13.8, 4.51, 11.38], [-12.13, 4.88, 11.44], [-11.87, 1.17, 11.97], [-11.37, 3.77, 12.53], [-9.7, 4.01, 12.85], [-12.12, 2.33, 13.08], [-13.8, 2.56, 13.4], [-14.29, 5.16, 13.96], [-9.7, 1.45, 14.5], [-11.37, 1.84, 14.56], [-13.8, 1.61, 16.04], [-12.12, 1.99, 16.1], [-11.87, 3.5, 16.64], [-11.37, 0.89, 17.2], [-9.7, 1.12, 17.52], [-12.12, 4.66, 17.75], [-13.8, 4.89, 18.07], [-14.29, 2.27, 18.63], [-9.71, 3.79, 19.17], [-11.38, 4.21, 19.26], [-13.79, 3.87, 20.74], [-12.12, 4.3, 20.83], [-11.95, 0.55, 21.53], [-11.36, 3.15, 21.85], [-9.69, 3.36, 22.15], [-12.07, 1.76, 22.63], [-13.77, 2.03, 23.01], [-14.33, 4.64, 23.29], [-9.61, 0.83, 23.74], [-11.11, 1.5, 24.0], [-1.05, 3.98, 43.04], [-2.87, 2.87, 43.65], [-13.77, 1.77, 41.63], [-1.04, 0.38, 41.48], [-1.04, 4.34, 39.54], [-13.77, 2.96, 39.61], [-2.86, 1.75, 37.63], [-1.04, 0.38, 37.63], [-1.04, 4.36, 35.68], [-2.86, 2.98, 35.68], [-13.77, 1.75, 33.72], [-1.04, 0.38, 33.72], [-1.04, 4.36, 31.77], [-13.77, 2.98, 31.77], [-13.83, 1.61, 30.01], [-1.13, 0.36, 29.84], [-1.0, 4.26, 27.97], [-13.72, 2.98, 28.22], [-13.46, 1.31, 26.85], [-0.69, 0.29, 26.03], [-4.69, 3.98, 43.04], [-6.5, 2.87, 43.65], [-2.86, 1.77, 41.63], [-4.68, 0.38, 41.48], [-4.68, 4.34, 39.54], [-2.86, 2.96, 39.61], [-6.5, 1.75, 37.63], [-4.68, 0.38, 37.63], [-4.68, 4.36, 35.68], [-6.5, 2.98, 35.68], [-2.86, 1.75, 33.72], [-4.68, 0.38, 33.72], [-4.68, 4.36, 31.77], [-2.86, 2.98, 31.77], [-2.92, 1.82, 29.73], [-4.7, 0.39, 29.71], [-4.65, 4.39, 27.69], [-2.82, 2.99, 27.68], [-2.47, 1.7, 25.68], [-4.52, 0.72, 25.86], [-8.32, 3.98, 43.04], [-10.14, 2.87, 43.65], [-6.5, 1.77, 41.63], [-8.32, 0.38, 41.48], [-8.32, 4.34, 39.54], [-6.5, 2.96, 39.61], [-10.14, 1.75, 37.63], [-8.32, 0.38, 37.63], [-8.32, 4.36, 35.68], [-10.13, 2.98, 35.68], [-6.5, 1.75, 33.72], [-8.32, 0.38, 33.72], [-8.32, 4.36, 31.77], [-6.5, 2.98, 31.77], [-6.51, 1.84, 29.68], [-8.27, 0.33, 29.73], [-8.45, 4.41, 27.66], [-6.55, 3.1, 27.62], [-6.71, 1.82, 25.67], [-8.68, 0.66, 25.78], [-11.96, 3.98, 43.04], [-13.78, 2.87, 43.65], [-10.14, 1.77, 41.63], [-11.95, 0.38, 41.48], [-11.95, 4.34, 39.54], [-10.13, 2.96, 39.61], [-13.77, 1.75, 37.63], [-11.95, 0.38, 37.63], [-11.95, 4.36, 35.68], [-13.77, 2.98, 35.68], [-10.14, 1.75, 33.72], [-11.95, 0.38, 33.72], [-11.95, 4.36, 31.77], [-10.13, 2.98, 31.77], [-10.03, 1.74, 29.85], [-11.9, 0.45, 29.97], [-11.85, 4.29, 28.22], [-10.14, 2.89, 27.88], [-10.8, 1.78, 25.94], [-11.99, 5.08, 26.16]], "relaxed_positions_A": [[-8.97, 2.26, 6.75], [-7.47, 2.62, 7.17], [-6.88, 4.1, 7.28], [-6.52, 1.46, 7.91], [-4.82, 1.68, 8.15], [-7.27, 0.01, 8.43], [-8.95, 0.19, 8.72], [-9.48, 2.77, 9.39], [-4.85, 4.31, 9.84], [-6.53, 4.71, 9.9], [-8.95, 4.51, 11.38], [-7.28, 4.88, 11.44], [-7.02, 1.17, 11.97], [-6.52, 3.77, 12.53], [-4.85, 4.01, 12.85], [-7.27, 2.33, 13.08], [-8.95, 2.56, 13.4], [-9.44, 5.16, 13.96], [-4.85, 1.45, 14.5], [-6.52, 1.84, 14.56], [-8.95, 1.61, 16.04], [-7.27, 1.99, 16.1], [-7.02, 3.5, 16.64], [-6.52, 0.89, 17.2], [-4.85, 1.12, 17.52], [-7.27, 4.66, 17.75], [-8.95, 4.89, 18.07], [-9.44, 2.27, 18.63], [-4.85, 3.78, 19.15], [-6.52, 4.16, 19.21], [-8.95, 3.93, 20.7], [-7.28, 4.34, 20.74], [-6.98, 0.65, 21.21], [-6.51, 3.25, 21.83], [-4.85, 3.42, 22.13], [-7.21, 1.78, 22.37], [-8.87, 1.95, 22.68], [-9.41, 4.51, 23.28], [-4.9, 0.81, 23.71], [-6.48, 1.32, 23.81], [-4.12, 2.26, 6.75], [-2.62, 2.62, 7.17], [-2.03, 4.1, 7.28], [-1.67, 1.46, 7.91], [-14.52, 1.68, 8.15], [-2.42, 0.01, 8.43], [-4.1, 0.19, 8.72], [-4.63, 2.77, 9.39], [-0.0, 4.31, 9.84], [-1.68, 4.71, 9.9], [-4.1, 4.51, 11.38], [-2.43, 4.88, 11.44], [-2.17, 1.17, 11.97], [-1.68, 3.77, 12.53], [-0.0, 4.01, 12.85], [-2.43, 2.33, 13.08], [-4.1, 2.56, 13.4], [-4.59, 5.16, 13.96], [-0.0, 1.45, 14.5], [-1.68, 1.84, 14.56], [-4.1, 1.61, 16.04], [-2.43, 1.99, 16.1], [-2.17, 3.5, 16.64], [-1.68, 0.89, 17.2], [-0.0, 1.12, 17.52], [-2.43, 4.66, 17.75], [-4.1, 4.89, 18.07], [-4.59, 2.27, 18.63], [-14.54, 3.78, 19.18], [-1.66, 4.17, 19.22], [-4.08, 3.93, 20.68], [-2.41, 4.35, 20.75], [-2.16, 0.65, 21.26], [-1.67, 3.25, 21.84], [-0.0, 3.42, 22.24], [-2.45, 1.81, 22.37], [-4.12, 1.96, 22.68], [-4.51, 4.53, 23.27], [-0.23, 0.86, 23.82], [-1.79, 1.43, 23.86], [-13.82, 2.26, 6.75], [-12.32, 2.62, 7.17], [-11.73, 4.1, 7.28], [-11.37, 1.46, 7.91], [-9.67, 1.68, 8.15], [-12.12, 0.01, 8.43], [-13.8, 0.19, 8.72], [-14.33, 2.77, 9.39], [-9.7, 4.31, 9.84], [-11.38, 4.71, 9.9], [-13.8, 4.51, 11.38], [-12.13, 4.88, 11.44], [-11.87, 1.17, 11.97], [-11.37, 3.77, 12.53], [-9.7, 4.01, 12.85], [-12.12, 2.33, 13.08], [-13.8, 2.56, 13.4], [-14.29, 5.16, 13.96], [-9.7, 1.45, 14.5], [-11.37, 1.84, 14.56], [-13.8, 1.61, 16.04], [-12.12, 1.99, 16.1], [-11.87, 3.5, 16.64], [-11.37, 0.89, 17.2], [-9.7, 1.12, 17.52], [-12.12, 4.66, 17.75], [-13.8, 4.89, 18.07], [-14.29, 2.27, 18.63], [-9.71, 3.79, 19.17], [-11.38, 4.21, 19.26], [-13.79, 3.87, 20.75], [-12.12, 4.31, 20.83], [-11.94, 0.56, 21.51], [-11.37, 3.16, 21.86], [-9.69, 3.37, 22.16], [-12.07, 1.77, 22.62], [-13.78, 2.02, 23.0], [-14.32, 4.63, 23.31], [-9.61, 0.82, 23.73], [-11.13, 1.47, 24.0], [-1.06, 3.98, 43.07], [-2.88, 2.87, 43.67], [-13.78, 1.77, 41.65], [-1.05, 0.39, 41.51], [-1.05, 4.35, 39.57], [-13.78, 2.96, 39.63], [-2.87, 1.76, 37.65], [-1.05, 0.38, 37.65], [-1.05, 4.37, 35.7], [-2.87, 2.99, 35.7], [-13.78, 1.76, 33.75], [-1.05, 0.38, 33.75], [-1.05, 4.37, 31.8], [-13.78, 2.99, 31.8], [-13.83, 1.62, 30.03], [-1.14, 0.37, 29.87], [-1.01, 4.26, 28.01], [-13.73, 2.97, 28.23], [-13.47, 1.32, 26.82], [-0.72, 0.27, 26.07], [-4.7, 3.98, 43.07], [-6.51, 2.87, 43.67], [-2.87, 1.77, 41.65], [-4.69, 0.39, 41.51], [-4.69, 4.35, 39.57], [-2.87, 2.96, 39.63], [-6.51, 1.76, 37.65], [-4.69, 0.38, 37.65], [-4.69, 4.37, 35.7], [-6.51, 2.99, 35.7], [-2.87, 1.76, 33.75], [-4.69, 0.38, 33.75], [-4.69, 4.37, 31.8], [-2.87, 2.99, 31.8], [-2.93, 1.82, 29.75], [-4.72, 0.38, 29.74], [-4.66, 4.39, 27.7], [-2.83, 2.99, 27.71], [-2.47, 1.7, 25.7], [-4.53, 0.72, 25.89], [-8.33, 3.98, 43.07], [-10.15, 2.87, 43.67], [-6.51, 1.77, 41.65], [-8.33, 0.39, 41.51], [-8.33, 4.35, 39.57], [-6.51, 2.96, 39.63], [-10.14, 1.76, 37.65], [-8.33, 0.38, 37.65], [-8.33, 4.37, 35.7], [-10.14, 2.99, 35.7], [-6.51, 1.76, 33.75], [-8.33, 0.38, 33.75], [-8.33, 4.37, 31.8], [-6.51, 2.99, 31.8], [-6.52, 1.84, 29.69], [-8.28, 0.33, 29.75], [-8.46, 4.42, 27.66], [-6.56, 3.1, 27.64], [-6.71, 1.8, 25.68], [-8.7, 0.67, 25.81], [-11.97, 3.98, 43.07], [-13.79, 2.87, 43.67], [-10.15, 1.77, 41.65], [-11.96, 0.39, 41.51], [-11.96, 4.35, 39.57], [-10.14, 2.96, 39.63], [-13.78, 1.76, 37.65], [-11.96, 0.38, 37.65], [-11.96, 4.37, 35.7], [-13.78, 2.99, 35.7], [-10.14, 1.76, 33.75], [-11.96, 0.38, 33.75], [-11.96, 4.37, 31.8], [-10.14, 2.99, 31.8], [-10.03, 1.76, 29.86], [-11.91, 0.45, 29.99], [-11.88, 4.31, 28.23], [-10.16, 2.91, 27.89], [-10.83, 1.78, 25.96], [-12.02, 5.06, 26.15]], "largest_force_eV_per_A": 0.04}, "run_times": ["structure search with the learned potential PET-MAD and D3 (200 atoms): 363 s on 16 vCPUs (Intel Xeon).", "r²SCAN+rVV10 potentials and edges of a bulk crystal in our DFT code, 2 runs (2 to 10 atoms): 4 to 12 s each on 16 vCPUs (AMD EPYC).", "HSE06 band edges of a bulk crystal in our DFT code, 2 runs (2 to 10 atoms): 7 to 9 s each on 16 vCPUs (AMD EPYC, Intel Xeon).", "r²SCAN+rVV10 relaxation of a slab in our DFT code, 3 runs (80 to 200 atoms): 60 to 478 s each on 16 vCPUs (AMD EPYC).", "r²SCAN+rVV10 single point of a slab in our DFT code, 3 runs (80 to 200 atoms): 29 to 157 s each on 16 vCPUs (AMD EPYC)."]}